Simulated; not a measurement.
{"formula": "BaCe3S6", "space_group": "P2_1/m", "property": "relaxed structure and formation energy", "method": {"name": "r²SCAN+rVV10", "program": "dft", "known_error": "On compounds with a large volume per atom in our tests, it missed measured formation enthalpies by 0.06 eV per atom and volumes by 1.7% on average. Its competing phases and elements may have used any of our builds. Put on one zero, their energies agreed within 0.13 meV per atom in nine of ten, but about one magnetic run in fifty ended in another state."}, "notes": ["A learned potential took the relaxation's first steps, and DFT finished it. No distortion of lower symmetry was looked for, except any that an order of spins or orbitals brings, so the crystal may be unstable against one.", "The hull is built from a list of measured and predicted phases of these elements, in the same method. Most of those were relaxed by a learned potential and then loosely by DFT, which in a few left the potential's cell as it was.", "The states at the Fermi level are averaged over about 0.1 eV.", "A label such as Ce1 counts that element's sites, in the structure's order.", "The formation energy is relative to bcc Ba, fcc Ce and orthorhombic S₈.", "Our list of phases has no other structure of this formula, so none was compared.", "r²SCAN leaves the 4f electron of trivalent Ce at the Fermi level, which can make an insulator a metal. A partly filled 4f shell has several states in r²SCAN, and a calculation can end in one that is up to 0.1 eV per atom above the lowest.", "r²SCAN+rVV10 can give a metal moments that are too large, or that the real one lacks, and can choose the wrong order.", "The moment on Ce is the spin alone, without the orbital moment, which opposes the spin and is usually larger."], "caution": "Some of these results are doubtful; see the notes after them.", "values": {"formation_energy_eV_per_atom": -2.342, "energy_above_hull_meV_per_atom": 8, "cohesive_energy_eV_per_atom": 5.71, "band_gap_eV": 0.0, "states_at_fermi_level_per_eV_per_atom": 1.07, "unenhanced_sommerfeld_coefficient_mJ_per_K2_per_mol_of_atoms": 2.51, "density_g_per_cm3": 4.69, "volume_Å3_per_atom": 26.57, "magnetic_order": "ferromagnetic", "kind_of_order_is_decided_in_this_method": false, "net_moment_μB_per_formula_unit": 2.0, "dimensions_of_bonding": 3, "is_polar": false, "nearest_neighbours_Å": {"Ce–S": 2.74, "Ba–S": 3.19}, "neighbours": {"Ba": "7 S at 3.19 to 3.27 Å", "Ce1": "6 S at 2.74 to 2.87 Å [CeS₆ octahedron, angles 82 to 101°]", "Ce2": "7 S at 2.74 to 3.11 Å", "Ce3": "7 S at 2.74 to 2.90 Å", "S1": "2 Ce at 2.88 Å (94° apart) and 3 Ba (1 at 3.19 and 2 at 3.24 Å)", "S2": "4 Ce (1 at 2.75, 2 at 2.84 and 1 at 2.87 Å)", "S3": "4 Ce (3 at 2.74 and 1 at 2.87 Å)", "S4": "3 Ce (1 at 2.87 and 2 at 2.90 Å) and 2 Ba at 3.26 Å", "S5": "4 Ce (2 at 2.74, 1 at 2.90 and 1 at 3.11 Å)", "S6": "3 Ce (1 at 2.78 and 2 at 2.87 Å) and 2 Ba at 3.27 Å"}, "lowest_mixture_of_other_formulas": [{"formula": "BaCe2S4", "space_group": "Pnma", "share_of_atoms": 0.467, "formation_energy_eV_per_atom": -2.45, "structure_is_by_analogy": true}, {"formula": "Ce3S5", "space_group": "Pnma", "share_of_atoms": 0.267, "formation_energy_eV_per_atom": -2.321, "structure_is_by_analogy": true}, {"formula": "BaCe2S5", "space_group": "P2_1/c", "share_of_atoms": 0.267, "formation_energy_eV_per_atom": -2.202, "structure_is_by_analogy": true}], "energy_above_that_mixture_meV_per_atom": 8}, "structure": {"cell": {"a": 11.262, "b": 4.229, "c": 11.678, "beta": 107.18}, "sites": [["Ba", "2e", 0.0801, 0.25, 0.1957], ["Ce", "2e", 0.1635, 0.25, 0.5806], ["Ce", "2e", 0.4861, 0.25, 0.3271], ["Ce", "2e", 0.686, 0.25, 0.0136], ["S", "2e", 0.1321, 0.25, 0.9416], ["S", "2e", 0.3845, 0.25, 0.5254], ["S", "2e", 0.4637, 0.25, 0.0868], ["S", "2e", 0.6919, 0.25, 0.7694], ["S", "2e", 0.7402, 0.25, 0.2723], ["S", "2e", 0.9201, 0.25, 0.591]], "relaxed_in": "r²SCAN+rVV10", "before_relaxation": {"source": "a guess, made by putting other elements into another crystal's structure, and relaxing or resizing it with learned potentials", "space_group": "P2_1/m", "cell": {"a": 11.355, "b": 4.248, "c": 11.744, "beta": 107.59}, "sites": [["Ba", "2e", 0.0792, 0.25, 0.1955], ["Ce", "2e", 0.1641, 0.25, 0.5794], ["Ce", "2e", 0.4849, 0.25, 0.3271], ["Ce", "2e", 0.6864, 0.25, 0.0124], ["S", "2e", 0.1319, 0.25, 0.9425], ["S", "2e", 0.385, 0.25, 0.5271], ["S", "2e", 0.4653, 0.25, 0.0881], ["S", "2e", 0.6924, 0.25, 0.7688], ["S", "2e", 0.7457, 0.25, 0.2728], ["S", "2e", 0.9221, 0.25, 0.5912]]}}, "notes_on_the_results": {"notes": ["Another state ties with parallel spins, which are shown by convention.", "Through its 7 S, Ba shares faces with 2 Ba, edges with 2 Ba and 5 Ce, and corners with 8 Ce. Through its 6 S, Ce1 shares edges with 1 Ba and 6 Ce, and corners with 4 Ba and 3 Ce (Ce–S–Ce 125 to 143°). Through its 7 S, Ce2 shares edges with 1 Ba and 9 Ce, and corners with 2 Ba and 1 Ce. Through its 7 S, Ce3 shares edges with 3 Ba and 7 Ce, and corners with 2 Ba and 2 Ce.", "The relaxed crystal is itself among the listed phases, one built by analogy with a form of KCe₃S₆.", "The magnetic order is undecided, since the lowest states are too close to rank with confidence."]}, "run_times": {"relaxation_and_ground_state": ["The learned potential PET-MAD, first guess at the structure, which DFT may not use (20 atoms): 17 s on 4 vCPUs (Intel Xeon).", "r²SCAN+rVV10 single point, 37 runs (spin-polarised): from 96 s (20 atoms, 100 k-points, light settings) to 23 min (20 atoms, 90 k-points, light settings) on 16 vCPUs, summing to 4.9 h.", "r²SCAN+rVV10 relaxation (20 atoms, 84 k-points, spin-polarised, 8 steps): 12 min on 16 vCPUs (Intel Xeon).", "r²SCAN+rVV10 single point, 15 runs (light settings): from 13 s (20 atoms, 90 k-points) to 1.8 min (40 atoms, 60 k-points, spin-polarised) on 16 vCPUs (Intel Xeon), summing to 17 min.", "r²SCAN+rVV10 single point, with its SCF unconverged (20 atoms, 90 k-points, spin-polarised, light settings): 10 min on 16 vCPUs (Intel Xeon).", "r²SCAN+rVV10 single point with band energies, 2 runs (20 atoms, 192 k-points, spin-polarised): 8.4 min (bands at 5 k-points) and 14 min (bands at 137 k-points) on 16 vCPUs (Intel Xeon).", "Together these used 95 vCPU-hours."]}}